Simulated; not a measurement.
{"formula": "ZrPt", "space_group": "Cmcm", "property": "Bader charges", "method": {"name": "r²SCAN, with Bader's analysis of the density", "program": "our DFT code", "known_error": "In our tests on over 100 crystals, our DFT code's and VASP's mean charges of an element differed by 0.01 e in the median, and by about 0.3 e at most, in perchlorates, where our DFT code's match a calculation with all the electrons."}, "notes": ["A Bader charge is not an oxidation state: in a salt it's usually smaller, and in an alloy it also counts how the atoms share the space.", "Our own script averages the atoms' charges, and gives any maximum of the density on a bond between two like atoms of a non-metal or metalloid to those atoms.", "Electrons between the atoms, as in an electride, count as an atom's unless the density has a maximum there.", "The values leave out spin–orbit coupling."], "values": {"mean_charges_e": {"Zr": 1.8, "Pt": -1.8}, "mean_basin_volumes_Å3": {"Zr": 13.4, "Pt": 24.9}}, "structure": {"cell": {"a": 3.442, "b": 10.397, "c": 4.279}, "sites": [["Zr", "4c", 0, 0.1411, 0.25], ["Pt", "4c", 0, 0.4077, 0.25]], "relaxed_in": "r²SCAN", "starting_structure": "a guess, made by putting other elements into a known structure and scaling its cell"}, "ground_state": {"method": "r²SCAN", "program": "our DFT code", "energy_above_hull_meV_per_atom": 0, "magnetic_order": "none"}, "notes_on_the_results": {"notes": ["The remaining notes are on the crystal's structure and ground state.", "The crystal's relaxation began in space group P2_1/m with 4 atoms in the primitive cell, and ended within 0.03 Å of the higher symmetry of space group Cmcm."]}, "run_times": {"this_property": ["Our DFT code, r²SCAN single point with Bader charges (4 atoms, 2,772 k-points): 22 s on 16 vCPUs (Intel Xeon)."]}}